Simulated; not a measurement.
{"reaction": "Ru(acac)2(CO)2 + HI → Ru(acac)I(CO)2 + Hacac", "what": "Protolysis in the gas: the I of HI takes the place of acac on Ru, and that leaves with its H.", "abbreviations": {"Hacac": "acetylacetone (enol), C5H8O2", "acac": "acetylacetonate, C5H7O2"}, "about": "One reaction of two uncharged molecules in the gas. The first is a precursor for atomic layer or chemical vapour deposition, a fragment of one or the product of its earlier exchanges, and the other a co-reactant, etchant, by-product or radical that it may meet. Such reactions run where doses overlap, and are only analogues of those on a surface. The reaction was listed by rule, so the same pair may react faster in another way, and its molecules may never have been made. Each is taken as a monomer, though some, such as BH3 and many of Al's, dimerise. Formulas show which atoms are joined, and no multiple bonds.", "method": {"program": "PySCF 2.15.1, in Gaussian basis sets with density fitting. Elements beyond Kr have scalar-relativistic core potentials, and lighter ones no relativity.", "search": "The learned potential OrbMol-v2 searched each molecule's shapes, conformers and spins. It sought the path from random guesses with the bonds half made, and by drawing the free molecules together, and followed each saddle down on both sides. Isomers of one complex are taken to interconvert freely.", "structures": "The lowest few forms of each molecule and the lowest path's saddles were relaxed in ωB97X-D3(BJ), in def2-TZVP with def2-SVP on C and H. So were that path's intermediates, and the reactants' complex and the deepest one where the potential binds them by over 34 kJ/mol, in one whole spin. That functional also gave the harmonic vibrations (by finite differences), the dipoles, the Mayer bond orders and the Hirshfeld charges, whose free atoms are spherical, spin-restricted Hartree–Fock ones. A structure that is marked as repeated is ωB97X-V's instead, as are its vibrations.", "energies": "Single points on those structures in def2-TZVPD, with no counterpoise correction. ωB97M-V is the main method, and each molecule has the spin that is lowest in it. Open shells are unrestricted, and so is a singlet saddle, pair's complex or molecule with a partly filled d shell, where ωB97X-D3(BJ) finds that lower. Those states were tested for stability only in that functional, from which the others start. The d⁰ molecules of Cr, Ru and Os were tested too, unless a doubt says otherwise, but are taken as open shells only where all four functionals prefer that by 8 kJ/mol or more, since exact exchange favours it. Other singlet molecules are restricted and untested. r²SCAN has no exact exchange, and usually puts barriers too low. Spin–orbit coupling is left out, but for the levels of free O, OH and halogen atoms, which are from separate first-order PBE0 runs in our DFT code.", "thermal_terms": "Ideal gases at 1 bar, of rigid rotors with unscaled harmonic vibrations, each in one conformer. The entropy of modes under about 100 cm⁻¹ is damped by Grimme's formula. All the methods share these terms.", "rates": "Transition-state theory from the free reactants over each saddle, with Eckart's tunnelling. That is in series with their meeting, as hard spheres 5 Å across, and with the products' parting, by detailed balance with such a meeting (or for a single product, with its falling apart at kT/h). They're forward rates, in the limit of high pressure, with any complex in a steady state. An error of 10 kJ/mol changes one eightfold at 300 °C. The shared entropies' error can be tenfold too, and isn't in the spread."}, "known_errors": ["Against measurements on small molecules, ωB97M-V missed three of our five marks. Its reaction enthalpies are off by 7 kJ/mol on average (8%) in 27 cases with no transition metal, which passed, and by 20 (24%) in 14 with one, which missed. Its 16 rates of abstraction are off threefold on average, which passed. Its 12 other rates are off twentyfold, and their changes between like cases by 106%, which missed. The worst are its only two of transition metals: Ti(NMe2)4 with NH3 is ten million times too slow, for no known reason, and Fe(CO)4 with H2, which changes spin, 20,000 times too fast. Its 20 activation energies are off by 7 kJ/mol (42%), which missed. In that order CCSD(T), which lacks that Ti case, is off by 6%, 16%, elevenfold, eightfold and 21%. Four more cases have no calculated rate. Nearly all the rates are of silanes and germanes, and none is of Mo, W, Ru, Rh or Ir, nor of an exchange between centres, a silylation, an addition to an oxo or a transfer of O.", "In 47 random cases with a rate, most of them small, a separate search from other random starts gave one over ten times higher in 1 (2%), by 300,000 times, and over ten times lower in 2.", "DFT refines only the potential's lowest saddle for a stage, unless that fails. "], "molecules": {"Ru(acac)2(CO)2": {"spin": "singlet", "reacting_bonds": ["Ru–O 2.05 Å, order 0.52; summed over that group's 2 donor atoms, 0.96"], "charges_e": ["Ru +0.45"], "dipole_D": 2.99, "symmetry_number": 2}, "HI": {"spin": "singlet", "reacting_bonds": ["H–I 1.61 Å, order 0.99"], "dipole_D": 0.51, "symmetry_number": 1}, "Ru(acac)I(CO)2": {"spin": "singlet", "reacting_bonds": ["Ru–I 2.57 Å, order 1.19"], "charges_e": ["Ru +0.38"], "dipole_D": 4.41, "symmetry_number": 1}, "Hacac": {"spin": "singlet", "reacting_bonds": ["H–O 1.01 Å, order 0.86"], "dipole_D": 3.23, "symmetry_number": 1}}, "reaction_enthalpy_at_298_K_kJ_mol": {"ωB97M-V": 33.5, "PW6B95-D3(BJ)": 18.9, "PBE0-D3(BJ)": 13.9, "r²SCAN-D4": 39.0, "range": "25.1 kJ/mol, 95% of their mean size", "signs": "agree"}, "of_which_zero_point_kJ_mol": 11.6, "reaction_entropy_at_298_K_J_mol_K": 49.6, "ωB97M-V_reaction_free_energy_at_1_bar_kJ_mol": {"100 °C": 14.5, "200 °C": 9.0, "300 °C": 3.5, "400 °C": -1.8}, "paths": [{"whole_spin": "singlet", "tries": 176, "path": "The lowest found. A lower one may exist.", "stages": [{"repeated": "So it was repeated in ωB97X-V, which gave any structure and vibrations here. ", "saddle_between": "the reactants' complex and the products' complex, by descents on the potential, whose saddle is like this one", "imaginary_mode_cm-1": "109i", "enthalpy_over_the_free_reactants_at_298_K_kJ_mol": {"ωB97M-V": 49.3, "PW6B95-D3(BJ)": 47.1, "PBE0-D3(BJ)": 43.7, "r²SCAN-D4": 52.6, "range": "8.9 kJ/mol, 18% of their mean size", "signs": "agree"}, "of_which_zero_point_kJ_mol": 12.0, "entropy_at_298_K_J_mol_K": -146.1, "parting": ["Ru–O 2.16 Å, order 0.28; summed over that group's 2 donor atoms, 0.41", "H–I 2.27 Å, order 0.24"], "forming": ["Ru–I 3.46 Å, order 0.31", "H–O 1.01 Å, order 0.80"], "charge_on_the_first_reactants_atoms_e": 0.33, "structure_Å": "Ru 0.00 0.00 0.00; C 1.83 2.00 3.58; H 1.28 2.49 4.40; H 2.73 2.60 3.38; H 2.12 0.98 3.87; C 0.96 1.95 2.34; O 0.68 0.83 1.87; C 0.54 3.21 1.77; H 1.04 4.12 2.12; C -0.49 3.34 0.88; C -0.89 4.63 0.25; H -0.81 4.53 -0.85; H -0.25 5.46 0.58; H -1.94 4.86 0.48; O -1.22 2.27 0.58; C 1.81 -3.40 1.85; H 1.45 -4.15 2.57; H 2.15 -3.90 0.93; H 2.67 -2.86 2.27; C 0.74 -2.40 1.49; O 1.13 -1.52 0.65; C -0.53 -2.50 2.08; H -0.69 -3.33 2.77; C -1.63 -1.64 1.85; C -2.94 -1.89 2.55; H -3.22 -0.98 3.11; H -3.72 -2.06 1.80; H -2.89 -2.75 3.23; O -1.62 -0.63 1.08; C 1.48 0.71 -0.96; O 2.38 1.12 -1.52; C -0.53 -1.01 -1.49; O -0.80 -1.74 -2.32; I -1.55 1.82 -2.51; H -1.68 2.36 -0.31"}], "lowest_complexes_found": [{"what": "the products' complex", "enthalpy_over_the_free_reactants_at_298_K_kJ_mol": {"ωB97M-V": -76.6, "PW6B95-D3(BJ)": -77.4, "PBE0-D3(BJ)": -84.7, "r²SCAN-D4": -72.1, "range": "12.6 kJ/mol, 16% of their mean size", "signs": "agree"}, "entropy_at_298_K_J_mol_K": -139.5, "parting": ["Ru–O 2.15 Å, order 0.20", "H–I 4.20 Å, order 0.00"], "forming": ["Ru–I 2.65 Å, order 1.00", "H–O 1.00 Å, order 0.90"], "charge_on_the_first_reactants_atoms_e": 0.17}]}], "rates": {"°C": [100, 200, 300, 400], "log10_rate_constant_cm3_per_molecule_and_s": {"ωB97M-V": [-21.0, -19.4, -18.4, -17.6], "PW6B95-D3(BJ)": [-20.7, -19.2, -18.2, -17.4], "PBE0-D3(BJ)": [-20.2, -18.8, -17.9, -17.2], "r²SCAN-D4": [-21.5, -19.8, -18.7, -17.9], "range": [1.3, 1.0, 0.8, 0.7]}, "ωB97M-V_log10_chance_per_collision": [-11.4, -9.8, -8.8, -8.1], "ωB97M-V_limited_at_300_°C_by": "a saddle", "ωB97M-V_tunnelling_factor_at_the_highest_saddle": [1.0, 1.0, 1.0, 1.0]}, "run_times": ["search over shapes, conformers and spins, with the learned potential OrbMol-v2 (33 atoms): 311 s on 16 vCPUs (AMD EPYC).", "ωB97X-D3(BJ) relaxations and vibrations, and single points in four functionals, in PySCF (33 atoms): 7,561 s on 32 vCPUs (AMD EPYC).", "search over shapes, conformers and spins, with the learned potential OrbMol-v2, 3 runs (2 to 20 atoms): 7 to 174 s each on 4 vCPUs (AMD EPYC, Intel Xeon).", "ωB97X-D3(BJ) relaxations and vibrations, and single points in four functionals, in PySCF (2 atoms): 11 s on 4 vCPUs (AMD EPYC).", "ωB97X-D3(BJ) relaxations and vibrations, and single points in four functionals, in PySCF (20 atoms): 5,475 s on 16 vCPUs (Intel Xeon).", "ωB97X-D3(BJ) relaxations and vibrations, and single points in four functionals, in PySCF (15 atoms): 399 s on 8 vCPUs (AMD EPYC).", "search for a reaction's path, with the learned potential OrbMol-v2, 2 runs (35 atoms): 1,717 to 1,924 s each on 16 vCPUs (AMD EPYC, Intel Xeon).", "ωB97X-D3(BJ) saddle search and vibrations, and single points in four functionals, in PySCF (35 atoms): 33,343 s on 32 vCPUs (AMD EPYC).", "ωB97X-V saddle search and vibrations, and single points in four functionals, in PySCF (35 atoms): 20,034 s on 32 vCPUs (AMD EPYC).", "ωB97X-D3(BJ) relaxation of a complex, its vibrations, and single points in four functionals, in PySCF (35 atoms): 9,472 s on 32 vCPUs (AMD EPYC)."]}